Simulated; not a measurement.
{"material": "Pnma Mg₂SiO₄(101) on Pnma CaH₂(001)", "family": "junctions of semiconductors and insulators", "design": {"substrate": "CaH2", "film": "Mg2SiO4", "fit": 1}, "method": "One abrupt interface between two stoichiometric slabs in vacuum, at 0 K, with the film strained to the substrate. Indices are on the axes of each space group's standard setting. Each crystal was relaxed beforehand in r²SCAN+rVV10 in VASP. The learned potential PET-MAD ranked its faces and endings, and with D3 chose the arrangement, and but for magnetic metals and some other magnets set the film's thinning and inner displacements and each slab's far face, which DFT holds as they are. r²SCAN+rVV10 in our DFT code (PAW, 480 eV, dipole correction) relaxed up to 6 Å on each side of the interface, and the same atoms of each slab alone, for up to three pairs of endings. The values are those of the pair with the highest work of separation less the cost of its two cuts, which is the potential's less what the bare slabs gain in DFT. Band edges are those of the unstrained bulk crystals in HSE06, plus any spin–orbit shift from r²SCAN in VASP, lined up by the atoms' potentials in each slab's middle, and followed to the interface along any field there.", "check_against_measurements": {"summary": "The valence offsets were compared with published measurements on 103 pairs, whatever face was measured, and the conduction offsets on 40, many of them derived from measured gaps. They were 0.91 and 0.93 eV off (root mean square). Half of the valence offsets were within 0.38 eV, but 19 missed by over 1 eV, and the worst by 3.9 eV. Sorted afterwards, those with a face that is said to be made neutral by a partly filled plane, or with a warning of a field, did no better than predicting no change, and those with a gap of over 6 eV were about 1.2 eV off. The work and the dipole are unchecked. About a fifth of the library was added after this comparison: most of its magnets, ordered alloys and semimetals, every crystal of over 24 atoms, and those with Pr, Nd or a noble gas.", "properties": {"valence offset": {"bar": "missed, with a mean error in a change of 0.92 eV, against a bar of 0.35 and 1.76 for predicting no change", "least_change_taken_as_resolved": "0.95 eV"}, "conduction offset": {"bar": "missed, with a mean error in a change of 0.70 eV, against a bar of 0.35 and 1.42 for predicting no change", "least_change_taken_as_resolved": "0.95 eV"}}}, "warnings": ["Only those faces of Mg₂SiO₄ that have small cells were tried, so it may have one of lower energy.", "Nothing tests how far the two crystals would react in time, or whether this interface could be grown. Other faces, endings or oxygen contents can give very different values."], "caution": "Some of these results are doubtful; see the notes after them.", "substrate": {"formula": "CaH2", "space_group": "Pnma", "lattice_lengths_A": [5.885, 3.543, 6.763], "face": "(001)", "cells_in_the_ending": 1, "outer_planes_before_relaxing": "H, CaH at 0.6 Å, CaH at 1.8 Å, H at 2.4 Å", "on_the_relaxed_bare_face": "each element's outermost atom lies at a depth of 0.0 Å for H and 0.5 Å for Ca", "hse06_gap_eV": 4.13, "r2scan_rvv10_gap_without_spin_orbit_coupling_eV": 3.54, "spin_orbit_coupling_included": false, "bare_ionisation_energy_eV": 5.18, "bare_electron_affinity_eV": 1.05}, "film": {"formula": "Mg2SiO4", "space_group": "Pnma", "lattice_lengths_A": [10.116, 5.941, 4.739], "face": "(101)", "cells_in_the_ending": 1, "outer_planes_before_relaxing": "Mg₂, O₃ at 0.5 Å, Mg₂O at 1.1 Å, SiO₂ at 1.4 Å (the cut goes through a plane of Mg₄, and leaves it partly filled, with Mg₂)", "on_the_relaxed_bare_face": "each element's outermost atom lies at a depth of 0.0 Å for Mg, 0.0 Å for O and 0.9 Å for Si", "note": "The lattice lengths are the unstrained crystal's, and the bare levels the strained film's.", "hse06_gap_eV": 6.78, "r2scan_rvv10_gap_without_spin_orbit_coupling_eV": 5.67, "spin_orbit_coupling_included": false, "bare_ionisation_energy_eV": 6.16, "bare_electron_affinity_eV": -0.62}, "fit": "1 cell of Mg₂SiO₄(101) on 3 of CaH₂(001), with [010] along [100], in 62.5 Å² and 248 atoms; the film is strained by −0.9% and −4.9% in the plane and +1.8% along its normal", "values": {"valence_offset_eV": -1.57, "conduction_offset_eV": 1.08, "work_of_separation_J_per_m2": 1.96, "shortest_distance_across_A": 1.85, "interface_dipole_eV": -0.58, "alignment": "straddling (type I), with the lower conduction edge in CaH₂ and the higher valence edge in CaH₂"}, "standard_errors": {}, "definitions": {"valence_offset_eV": "The film's valence edge less the substrate's.", "conduction_offset_eV": "The film's conduction edge less the substrate's.", "work_of_separation_J_per_m2": "The energy to part the interface into two relaxed slabs, with the film still strained.", "shortest_distance_across_A": "The shortest distance between an atom of the substrate and one of the film.", "interface_dipole_eV": "How far joining raises the film's levels against the substrate's, from where a common vacuum level puts them."}, "search": ["the learned potential PET-MAD, with D3's dispersion, relaxed 32 placings, and has a work of separation of 1.92 J/m² for this one", "CaH₂ ends, before relaxing and in one cell of its face, in H, CaH at 0.6 Å, CaH at 1.8 Å, H at 2.4 Å", "Mg₂SiO₄ ends, before relaxing and in one cell of its face, in Mg₂, O₃ at 0.5 Å, Mg₂O at 1.1 Å, SiO₂ at 1.4 Å (the cut goes through a plane of Mg₄, and leaves it partly filled, with Mg₂)"], "other_endings": [], "bonding": "shortest distance across 1.85 Å (Mg–H, the film's atom first); contacts within 1.17 times their covalent radii and 0.7 Å of both atoms' shortest: Mg–H 6.4 per nm² at 1.85–1.95 Å, O–Ca 9.6 per nm² at 2.22–2.67 Å", "structure": {"cell_A": [[0.0, 5.885, 0.0], [-10.628, 0.0, 0.0], [0.0, 0.0, 56.0]], "symbols": "H Ca H H Ca H H Ca H H Ca H H Ca H H Ca H H Ca H H Ca H H Ca H H Ca H H Ca H H Ca H H Ca H H Ca H H Ca H H Ca H H Ca H H Ca H H Ca H H Ca H H Ca H H Ca H H Ca H H Ca H H Ca H H Ca H H Ca H H Ca H H Ca H H Ca H H Ca H H Ca H H Ca H H Ca H H Ca H H Ca H Mg Mg O O O O Mg Mg O O Si O O Si Si O O Si O O Mg Mg O O O O Mg Mg Mg Mg O O O O Mg Mg O O Si O O Si Si O O Si O O Mg Mg O O O O Mg Mg Mg Mg O O O O Mg Mg O O Si O O Si Si O O Si O O Mg Mg O O O O Mg Mg Mg Mg O O O O Mg Mg O O Si O O Si Si O O Si O O Mg Mg O O O O Mg Mg Mg Mg O O O O Mg Mg O O Si O O Si Si O O Si O O Mg Mg O O O O Mg Mg", "substrate_atoms": 108, "positions_from_the_learned_potential_A": [[-4.43, 3.16, 7.33], [-6.2, 4.4, 7.81], [-6.2, 0.76, 7.78], [-4.43, 5.1, 8.94], [-4.43, 1.44, 9.05], [-6.2, 3.07, 9.65], [-6.2, 0.14, 10.56], [-4.43, 4.36, 11.02], [-4.43, 2.08, 11.26], [-6.2, 3.79, 12.22], [-6.2, 1.53, 12.49], [-4.43, 5.73, 12.92], [-4.43, 2.78, 13.92], [-6.2, 4.47, 14.35], [-6.2, 0.85, 14.62], [-4.43, 5.04, 15.6], [-4.43, 1.41, 15.87], [-6.2, 3.1, 16.3], [-6.2, 0.16, 17.3], [-4.43, 4.35, 17.73], [-4.43, 2.1, 18.0], [-6.2, 3.79, 18.98], [-6.2, 1.53, 19.25], [-4.43, 5.73, 19.68], [-4.43, 2.78, 20.68], [-6.2, 4.47, 21.11], [-6.25, 0.84, 21.36], [-4.41, 5.02, 22.28], [-4.49, 1.37, 22.54], [-6.23, 3.13, 23.03], [-6.26, 0.12, 23.88], [-4.47, 4.3, 24.34], [-4.59, 1.95, 24.61], [-6.13, 4.42, 25.71], [-6.12, 1.12, 26.16], [-4.11, 5.74, 26.24], [-0.89, 3.16, 7.33], [-2.66, 4.4, 7.81], [-2.66, 0.76, 7.78], [-0.89, 5.1, 8.94], [-0.89, 1.44, 9.05], [-2.66, 3.07, 9.65], [-2.66, 0.14, 10.56], [-0.89, 4.36, 11.02], [-0.89, 2.08, 11.26], [-2.66, 3.79, 12.22], [-2.66, 1.53, 12.49], [-0.89, 5.73, 12.92], [-0.89, 2.78, 13.92], [-2.66, 4.47, 14.35], [-2.66, 0.85, 14.62], [-0.89, 5.04, 15.6], [-0.89, 1.41, 15.87], [-2.66, 3.1, 16.3], [-2.66, 0.16, 17.3], [-0.89, 4.35, 17.73], [-0.89, 2.1, 18.0], [-2.66, 3.79, 18.98], [-2.66, 1.53, 19.25], [-0.89, 5.73, 19.68], [-0.89, 2.78, 20.68], [-2.66, 4.47, 21.11], [-2.64, 0.87, 21.4], [-0.89, 5.03, 22.28], [-0.84, 1.39, 22.61], [-2.63, 3.09, 23.22], [-2.58, 0.03, 23.94], [-0.77, 4.36, 24.34], [-0.81, 2.17, 24.8], [-3.86, 3.27, 26.22], [-2.7, 1.51, 25.71], [-0.51, 5.75, 25.98], [-7.97, 3.16, 7.33], [-9.74, 4.4, 7.81], [-9.75, 0.76, 7.78], [-7.97, 5.1, 8.94], [-7.97, 1.44, 9.05], [-9.75, 3.07, 9.65], [-9.74, 0.14, 10.56], [-7.97, 4.36, 11.02], [-7.97, 2.08, 11.26], [-9.74, 3.79, 12.22], [-9.74, 1.53, 12.49], [-7.97, 5.73, 12.92], [-7.97, 2.78, 13.92], [-9.74, 4.47, 14.35], [-9.74, 0.85, 14.62], [-7.97, 5.04, 15.6], [-7.97, 1.41, 15.87], [-9.74, 3.1, 16.3], [-9.74, 0.16, 17.3], [-7.97, 4.35, 17.73], [-7.97, 2.1, 18.0], [-9.74, 3.79, 18.98], [-9.74, 1.53, 19.25], [-7.97, 5.73, 19.68], [-7.97, 2.78, 20.68], [-9.74, 4.47, 21.11], [-9.72, 0.86, 21.38], [-7.97, 5.01, 22.33], [-7.98, 1.38, 22.69], [-9.75, 3.12, 23.06], [-9.68, 0.05, 23.89], [-7.97, 4.35, 24.5], [-7.96, 2.08, 25.01], [-9.77, 3.7, 25.79], [-9.9, 1.57, 26.48], [-8.27, 5.83, 26.63], [-3.76, 1.06, 48.65], [-8.8, 1.74, 48.67], [-7.24, 4.26, 48.54], [-7.0, 1.12, 48.6], [-2.44, 5.68, 48.42], [-2.81, 2.69, 48.08], [-6.3, 2.84, 47.67], [-1.0, 2.84, 47.44], [-9.69, 2.91, 47.51], [-9.14, 0.09, 47.7], [-7.53, 5.63, 47.76], [-4.83, 4.12, 47.04], [-4.79, 1.56, 47.09], [-1.93, 5.74, 46.92], [-3.84, 2.89, 46.8], [-1.02, 4.48, 46.46], [-1.01, 1.14, 46.51], [-9.0, 2.86, 46.05], [-7.36, 2.79, 46.05], [-6.99, 5.72, 46.18], [-4.95, 5.75, 45.9], [-10.08, 5.8, 45.9], [-3.0, 5.78, 45.65], [-3.16, 2.84, 45.33], [-9.27, 4.15, 45.1], [-9.32, 1.58, 45.09], [-1.97, 1.35, 44.64], [-7.32, 1.31, 44.68], [-7.28, 4.3, 44.67], [-1.99, 4.32, 44.62], [-5.32, 4.48, 44.15], [-5.32, 1.15, 44.17], [-0.75, 5.77, 43.99], [-0.96, 2.84, 43.66], [-4.42, 2.81, 43.51], [-9.66, 2.82, 43.4], [-7.62, 2.83, 43.23], [-7.29, 5.78, 43.21], [-5.64, 5.76, 43.19], [-2.91, 4.12, 42.73], [-2.89, 1.53, 42.74], [-0.07, 5.76, 42.55], [-1.98, 2.83, 42.38], [-9.77, 4.46, 42.19], [-9.78, 1.18, 42.19], [-7.04, 2.82, 41.73], [-5.39, 2.81, 41.71], [-5.06, 5.76, 41.69], [-3.02, 5.77, 41.53], [-8.25, 5.77, 41.44], [-1.09, 5.77, 41.25], [-1.32, 2.82, 40.91], [-7.37, 4.1, 40.77], [-7.35, 1.55, 40.76], [-0.07, 1.35, 40.28], [-5.38, 1.35, 40.28], [-5.38, 4.29, 40.28], [-0.07, 4.29, 40.28], [-3.4, 4.49, 39.79], [-3.41, 1.16, 39.79], [-9.45, 5.77, 39.65], [-9.68, 2.82, 39.31], [-2.51, 2.82, 39.11], [-7.75, 2.82, 39.03], [-5.71, 2.83, 38.86], [-5.37, 5.78, 38.84], [-3.73, 5.76, 38.82], [-0.99, 4.12, 38.36], [-0.98, 1.53, 38.37], [-8.78, 5.76, 38.18], [-0.07, 2.83, 38.01], [-7.86, 4.46, 37.82], [-7.87, 1.18, 37.82], [-5.12, 2.82, 37.36], [-3.48, 2.81, 37.34], [-3.15, 5.76, 37.32], [-1.1, 5.77, 37.16], [-6.34, 5.77, 37.07], [-9.8, 5.77, 36.88], [-10.04, 2.82, 36.54], [-5.45, 4.1, 36.4], [-5.44, 1.55, 36.39], [-8.78, 1.35, 35.91], [-3.47, 1.35, 35.91], [-3.47, 4.29, 35.91], [-8.79, 4.29, 35.91], [-1.48, 4.49, 35.42], [-1.5, 1.16, 35.42], [-7.53, 5.77, 35.28], [-7.77, 2.82, 34.94], [-0.6, 2.82, 34.74], [-5.84, 2.82, 34.66], [-3.79, 2.83, 34.49], [-3.46, 5.78, 34.47], [-1.82, 5.76, 34.45], [-9.71, 4.12, 33.99], [-9.7, 1.53, 34.0], [-6.87, 5.76, 33.81], [-8.78, 2.83, 33.64], [-5.95, 4.46, 33.45], [-5.96, 1.18, 33.45], [-3.21, 2.82, 32.99], [-1.57, 2.81, 32.97], [-1.23, 5.76, 32.96], [-9.82, 5.77, 32.8], [-4.43, 5.76, 32.68], [-7.89, 5.75, 32.52], [-8.11, 2.82, 32.18], [-3.52, 4.1, 32.02], [-3.54, 1.54, 32.04], [-6.87, 1.35, 31.55], [-1.57, 1.36, 31.54], [-1.53, 4.27, 31.54], [-6.86, 4.28, 31.53], [-10.18, 4.5, 31.07], [-10.21, 1.19, 31.08], [-5.66, 5.76, 30.88], [-5.86, 2.8, 30.54], [-9.35, 2.83, 30.34], [-3.91, 2.82, 30.25], [-1.83, 2.81, 30.08], [-1.53, 5.76, 30.17], [-10.52, 5.79, 30.13], [-7.82, 4.07, 29.65], [-7.83, 1.51, 29.67], [-4.98, 5.82, 29.4], [-6.89, 2.78, 29.26], [-4.08, 4.48, 29.06], [-3.98, 1.15, 29.16], [-1.28, 2.79, 28.53], [-10.26, 2.89, 28.48], [-9.9, 5.83, 28.65], [-7.93, 5.73, 28.63], [-2.52, 5.75, 28.5], [-6.05, 5.74, 28.16], [-6.34, 2.74, 27.78], [-1.67, 4.14, 27.7], [-1.64, 1.47, 27.67], [-10.42, 4.56, 27.29], [-5.06, 4.15, 27.29]], "relaxed_positions_A": [[-4.43, 3.16, 7.33], [-6.2, 4.4, 7.81], [-6.2, 0.76, 7.78], [-4.43, 5.1, 8.94], [-4.43, 1.44, 9.05], [-6.2, 3.07, 9.65], [-6.2, 0.14, 10.56], [-4.43, 4.36, 11.02], [-4.43, 2.08, 11.26], [-6.2, 3.79, 12.22], [-6.2, 1.53, 12.49], [-4.43, 5.73, 12.92], [-4.43, 2.78, 13.92], [-6.2, 4.47, 14.35], [-6.2, 0.85, 14.62], [-4.43, 5.04, 15.6], [-4.43, 1.41, 15.87], [-6.2, 3.1, 16.3], [-6.2, 0.16, 17.3], [-4.43, 4.35, 17.73], [-4.43, 2.1, 18.0], [-6.2, 3.79, 18.98], [-6.2, 1.53, 19.25], [-4.43, 5.73, 19.68], [-4.43, 2.78, 20.68], [-6.2, 4.47, 21.11], [-6.25, 0.84, 21.36], [-4.41, 5.02, 22.28], [-4.49, 1.36, 22.55], [-6.23, 3.12, 23.04], [-6.26, 0.1, 23.89], [-4.49, 4.3, 24.36], [-4.6, 1.93, 24.62], [-6.14, 4.45, 25.73], [-6.13, 1.11, 26.2], [-4.1, 5.74, 26.27], [-0.89, 3.16, 7.33], [-2.66, 4.4, 7.81], [-2.66, 0.76, 7.78], [-0.89, 5.1, 8.94], [-0.89, 1.44, 9.05], [-2.66, 3.07, 9.65], [-2.66, 0.14, 10.56], [-0.89, 4.36, 11.02], [-0.89, 2.08, 11.26], [-2.66, 3.79, 12.22], [-2.66, 1.53, 12.49], [-0.89, 5.73, 12.92], [-0.89, 2.78, 13.92], [-2.66, 4.47, 14.35], [-2.66, 0.85, 14.62], [-0.89, 5.04, 15.6], [-0.89, 1.41, 15.87], [-2.66, 3.1, 16.3], [-2.66, 0.16, 17.3], [-0.89, 4.35, 17.73], [-0.89, 2.1, 18.0], [-2.66, 3.79, 18.98], [-2.66, 1.53, 19.25], [-0.89, 5.73, 19.68], [-0.89, 2.78, 20.68], [-2.66, 4.47, 21.11], [-2.64, 0.86, 21.39], [-0.89, 5.02, 22.29], [-0.83, 1.38, 22.64], [-2.65, 3.07, 23.25], [-2.58, 0.02, 23.95], [-0.77, 4.35, 24.36], [-0.81, 2.18, 24.83], [-3.87, 3.27, 26.22], [-2.7, 1.51, 25.74], [-0.51, 5.75, 25.98], [-7.97, 3.16, 7.33], [-9.74, 4.4, 7.81], [-9.75, 0.76, 7.78], [-7.97, 5.1, 8.94], [-7.97, 1.44, 9.05], [-9.75, 3.07, 9.65], [-9.74, 0.14, 10.56], [-7.97, 4.36, 11.02], [-7.97, 2.08, 11.26], [-9.74, 3.79, 12.22], [-9.74, 1.53, 12.49], [-7.97, 5.73, 12.92], [-7.97, 2.78, 13.92], [-9.74, 4.47, 14.35], [-9.74, 0.85, 14.62], [-7.97, 5.04, 15.6], [-7.97, 1.41, 15.87], [-9.74, 3.1, 16.3], [-9.74, 0.16, 17.3], [-7.97, 4.35, 17.73], [-7.97, 2.1, 18.0], [-9.74, 3.79, 18.98], [-9.74, 1.53, 19.25], [-7.97, 5.73, 19.68], [-7.97, 2.78, 20.68], [-9.74, 4.47, 21.11], [-9.73, 0.86, 21.38], [-7.97, 4.99, 22.34], [-7.98, 1.38, 22.71], [-9.75, 3.11, 23.07], [-9.69, 0.05, 23.88], [-7.97, 4.34, 24.53], [-7.94, 2.08, 25.01], [-9.76, 3.7, 25.81], [-9.9, 1.57, 26.55], [-8.27, 5.83, 26.64], [-3.77, 1.07, 48.69], [-8.81, 1.74, 48.71], [-7.24, 4.27, 48.58], [-7.0, 1.12, 48.64], [-2.45, 5.69, 48.45], [-2.81, 2.69, 48.11], [-6.31, 2.84, 47.71], [-1.0, 2.84, 47.48], [-9.69, 2.91, 47.55], [-9.14, 0.09, 47.74], [-7.53, 5.63, 47.8], [-4.83, 4.12, 47.08], [-4.8, 1.56, 47.13], [-1.94, 5.74, 46.96], [-3.84, 2.89, 46.84], [-1.02, 4.48, 46.5], [-1.01, 1.15, 46.55], [-9.0, 2.86, 46.09], [-7.37, 2.79, 46.09], [-6.99, 5.72, 46.22], [-4.95, 5.75, 45.94], [-10.08, 5.8, 45.94], [-3.0, 5.78, 45.69], [-3.17, 2.84, 45.37], [-9.27, 4.15, 45.14], [-9.32, 1.58, 45.13], [-1.97, 1.35, 44.68], [-7.32, 1.31, 44.72], [-7.29, 4.3, 44.71], [-1.99, 4.33, 44.65], [-5.32, 4.48, 44.18], [-5.32, 1.15, 44.21], [-0.75, 5.77, 44.03], [-0.96, 2.84, 43.7], [-4.43, 2.82, 43.54], [-9.67, 2.82, 43.44], [-7.62, 2.83, 43.27], [-7.29, 5.78, 43.25], [-5.65, 5.77, 43.23], [-2.91, 4.13, 42.77], [-2.9, 1.53, 42.78], [-0.07, 5.76, 42.59], [-1.99, 2.83, 42.41], [-9.77, 4.46, 42.23], [-9.79, 1.18, 42.23], [-7.04, 2.83, 41.77], [-5.4, 2.81, 41.75], [-5.06, 5.76, 41.73], [-3.02, 5.77, 41.56], [-8.26, 5.77, 41.48], [-1.09, 5.77, 41.29], [-1.32, 2.82, 40.95], [-7.37, 4.1, 40.81], [-7.36, 1.55, 40.8], [-0.07, 1.35, 40.32], [-5.39, 1.35, 40.31], [-5.39, 4.3, 40.32], [-0.07, 4.3, 40.31], [-3.4, 4.49, 39.82], [-3.41, 1.16, 39.83], [-9.45, 5.77, 39.68], [-9.68, 2.83, 39.34], [-2.51, 2.82, 39.15], [-7.75, 2.82, 39.07], [-5.71, 2.83, 38.9], [-5.38, 5.78, 38.88], [-3.73, 5.77, 38.86], [-1.0, 4.13, 38.4], [-0.98, 1.53, 38.4], [-8.79, 5.76, 38.22], [-0.07, 2.83, 38.04], [-7.86, 4.46, 37.86], [-7.87, 1.18, 37.86], [-5.13, 2.83, 37.4], [-3.48, 2.81, 37.38], [-3.15, 5.76, 37.36], [-1.11, 5.77, 37.19], [-6.34, 5.77, 37.11], [-9.8, 5.77, 36.92], [-10.04, 2.82, 36.58], [-5.46, 4.1, 36.44], [-5.44, 1.55, 36.43], [-8.79, 1.35, 35.95], [-3.47, 1.35, 35.94], [-3.47, 4.3, 35.95], [-8.79, 4.3, 35.94], [-1.49, 4.49, 35.45], [-1.5, 1.16, 35.46], [-7.54, 5.77, 35.31], [-7.77, 2.83, 34.97], [-0.6, 2.82, 34.78], [-5.84, 2.82, 34.7], [-3.8, 2.83, 34.53], [-3.46, 5.78, 34.51], [-1.82, 5.77, 34.49], [-9.71, 4.13, 34.03], [-9.7, 1.53, 34.03], [-6.87, 5.76, 33.85], [-8.79, 2.83, 33.67], [-5.95, 4.46, 33.49], [-5.96, 1.18, 33.49], [-3.21, 2.83, 33.03], [-1.57, 2.81, 33.01], [-1.23, 5.76, 33.0], [-9.82, 5.77, 32.85], [-4.43, 5.76, 32.72], [-7.89, 5.76, 32.55], [-8.11, 2.82, 32.21], [-3.53, 4.1, 32.05], [-3.54, 1.55, 32.07], [-6.87, 1.35, 31.59], [-1.57, 1.36, 31.58], [-1.53, 4.27, 31.58], [-6.86, 4.28, 31.58], [-10.18, 4.5, 31.09], [-10.22, 1.19, 31.11], [-5.66, 5.76, 30.9], [-5.85, 2.8, 30.58], [-9.35, 2.83, 30.37], [-3.91, 2.81, 30.29], [-1.83, 2.81, 30.1], [-1.53, 5.76, 30.2], [-10.52, 5.8, 30.16], [-7.82, 4.06, 29.67], [-7.83, 1.51, 29.7], [-4.98, 5.82, 29.43], [-6.89, 2.77, 29.3], [-4.09, 4.47, 29.08], [-3.98, 1.15, 29.18], [-1.28, 2.79, 28.56], [-10.26, 2.89, 28.5], [-9.9, 5.84, 28.68], [-7.92, 5.72, 28.67], [-2.52, 5.74, 28.53], [-6.05, 5.74, 28.18], [-6.34, 2.74, 27.8], [-1.68, 4.13, 27.7], [-1.63, 1.46, 27.69], [-10.43, 4.57, 27.32], [-5.06, 4.15, 27.33]], "largest_force_eV_per_A": 0.045}, "notes_on_the_results": {"warnings": ["Mg₂SiO₄'s bare levels, and so the dipole, are those of its partly filled plane, and may be far from a real surface's. So may the line-up, where the crystals hardly bond.", "The joined cell has rearranged, moving an atom of H in CaH₂ by 1.4 Å, and another search could end elsewhere."]}, "run_times": ["structure search with the learned potential PET-MAD and D3 (248 atoms): 1,054 s on 16 vCPUs (Intel Xeon).", "r²SCAN+rVV10 potentials and edges of a bulk crystal in our DFT code, 2 runs (12 to 28 atoms): 4 to 7 s each on 16 vCPUs (AMD EPYC, Intel Xeon).", "HSE06 band edges of a bulk crystal in our DFT code, 2 runs (12 to 28 atoms): 5 to 14 s each on 16 vCPUs (AMD EPYC, Intel Xeon).", "r²SCAN+rVV10 relaxation of a slab in our DFT code, 3 runs (108 to 248 atoms): 115 to 610 s each on 16 vCPUs (AMD EPYC, Intel Xeon).", "r²SCAN+rVV10 single point of a slab in our DFT code, 3 runs (108 to 248 atoms): 26 to 247 s each on 16 vCPUs (AMD EPYC, Intel Xeon)."]}